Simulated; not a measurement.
{"series": "Mg at the grain boundaries of Rh (fcc)", "what_changes": "the boundary", "about": "These values are gathered from the members' own records, and the series may have further members that aren't given here. A pair of members is compared in the methods that have both. The methods disagree on it if two put it in opposite orders, each by more than any stated margin, and it's otherwise too close to tell if one is within that margin. Signs are counted likewise. A percentage is null where the mean size is within the margin. Agreement between methods doesn't show that they're right.", "quantities": [{"quantity": "segregation energy, in eV: the guest's lowest form at the boundary less its lowest in the bulk, so negative where it's bound", "methods_and_checks": ["r²SCAN relaxations, from a learned potential's search, with the other methods as single points on those structures, scaled to their own lattices. They're at 0 K, with one guest in a small periodic cell. In our tests on 14 cases in metals, twice the area moved the lowest segregation energy by 0.04 eV on average (6% of the mean size, and at most 0.20 eV), and the change in the work of separation by 0.05 eV on average (5% of the mean size, and at most 0.39 eV). Harder searches on other potentials found a form over 0.05 eV lower, in the bulk or at the boundary, in none of 40 random cases, and on the faces in 1 of 40. This sort missed its lab check, of segregation energies in metals. Differences between guests' enthalpies in one metal were off by 0.43 eV, or 139% of their measured size. The median of three of our higher-energy boundaries stood for a polycrystal. Ours is the lowest site's energy at 0 K, while a measurement is made hot, and averages over many sites."], "members": [{"member": "Σ3 (111)[1-10] symmetric tilt boundary", "r²SCAN": -0.1, "PBEsol": -0.09, "RPBE": -0.08}, {"member": "Σ11 (113)[1-10] symmetric tilt boundary", "r²SCAN": -0.2, "PBEsol": -0.23, "RPBE": -0.21}, {"member": "Σ3 (112)[1-10] symmetric tilt boundary", "r²SCAN": -0.17, "PBEsol": -0.23, "RPBE": -0.2}, {"member": "Σ9 (221)[1-10] symmetric tilt boundary", "r²SCAN": -0.18, "PBEsol": -0.17, "RPBE": -0.16}, {"member": "Σ5 (001) twist boundary", "r²SCAN": -0.42, "PBEsol": -0.49, "RPBE": -0.44}, {"member": "Σ9 (114)[1-10] symmetric tilt boundary", "r²SCAN": -0.66, "PBEsol": -0.7, "RPBE": -0.63}, {"member": "Σ7 (321)[-111] symmetric tilt boundary", "r²SCAN": -0.18, "PBEsol": -0.21, "RPBE": -0.19}, {"member": "Σ5 (210)[001] symmetric tilt boundary", "r²SCAN": -0.43, "PBEsol": -0.53, "RPBE": -0.47}, {"member": "Σ5 (310)[001] symmetric tilt boundary", "r²SCAN": -0.48, "PBEsol": -0.58, "RPBE": -0.5}], "agreement": {"margin": 0.05, "all methods": {"on_each_member's_sign": {"agree": 9, "disagree": 0}, "on_each_pair's_order": {"agree": 28, "disagree": 0, "too_close_to_tell": 8}}, "PBEsol against r²SCAN": {"on_each_member's_sign": {"agree": 9, "disagree": 0}, "on_each_pair's_order": {"agree": 28, "disagree": 0, "too_close_to_tell": 8}, "mean_difference": -0.0456, "mean_absolute_difference_as_percent_of_the_mean_size": 16.0, "mean_absolute_difference_in_changes_between_members_as_percent_of_their_mean_size": 22.5}, "RPBE against r²SCAN": {"on_each_member's_sign": {"agree": 9, "disagree": 0}, "on_each_pair's_order": {"agree": 28, "disagree": 0, "too_close_to_tell": 8}, "mean_difference": -0.00667, "mean_absolute_difference_as_percent_of_the_mean_size": 7.1, "mean_absolute_difference_in_changes_between_members_as_percent_of_their_mean_size": 13.3}}}, {"quantity": "change in the ideal work of separation, in eV for each guest, when the boundary is parted into two free faces, with the guest in its lowest form on or just under either face", "methods_and_checks": ["r²SCAN relaxations, from a learned potential's search, with the other methods as single points on those structures, scaled to their own lattices. They're at 0 K, with one guest in a small periodic cell. In our tests on 14 cases in metals, twice the area moved the lowest segregation energy by 0.04 eV on average (6% of the mean size, and at most 0.20 eV), and the change in the work of separation by 0.05 eV on average (5% of the mean size, and at most 0.39 eV). Harder searches on other potentials found a form over 0.05 eV lower, in the bulk or at the boundary, in none of 40 random cases, and on the faces in 1 of 40. This sort passed its lab check, of the sign of a guest's effect on cohesion in metals. Most of those measurements are loose, and the size of the change is unchecked."], "members": [{"member": "Σ3 (111)[1-10] symmetric tilt boundary", "note": "In r²SCAN, on the faces, the cell without the guest is magnetic, which may be an artefact.", "r²SCAN": -0.55, "PBEsol": -0.69, "RPBE": -0.46}, {"member": "Σ11 (113)[1-10] symmetric tilt boundary", "r²SCAN": -0.69, "PBEsol": -0.91, "RPBE": -0.47}, {"member": "Σ3 (112)[1-10] symmetric tilt boundary", "r²SCAN": -0.76, "PBEsol": -0.95, "RPBE": -0.51}, {"member": "Σ9 (221)[1-10] symmetric tilt boundary", "note": "In r²SCAN, on the faces, the cell without the guest is magnetic, which may be an artefact.", "r²SCAN": -0.8, "PBEsol": -1.05, "RPBE": -0.66}, {"member": "Σ5 (001) twist boundary", "r²SCAN": -0.37, "PBEsol": -0.48, "RPBE": -0.22}, {"member": "Σ9 (114)[1-10] symmetric tilt boundary", "note": "In r²SCAN, on the faces, the cell without the guest is magnetic, which may be an artefact. So its faces are metastable, and the value of a guest that disturbs them is unsure by up to about 0.5 eV.", "r²SCAN": -0.35, "PBEsol": -0.54, "RPBE": -0.2}, {"member": "Σ7 (321)[-111] symmetric tilt boundary", "note": "In r²SCAN, on the faces, the cell without the guest is magnetic, which may be an artefact.", "r²SCAN": -0.97, "PBEsol": -1.26, "RPBE": -0.78}, {"member": "Σ5 (210)[001] symmetric tilt boundary", "note": "In r²SCAN, on the faces, the cell without the guest is magnetic, which may be an artefact.", "r²SCAN": -0.75, "PBEsol": -0.94, "RPBE": -0.51}, {"member": "Σ5 (310)[001] symmetric tilt boundary", "r²SCAN": -0.69, "PBEsol": -0.86, "RPBE": -0.46}], "agreement": {"margin": 0.05, "all methods": {"on_each_member's_sign": {"agree": 9, "disagree": 0}, "on_each_pair's_order": {"agree": 23, "disagree": 0, "too_close_to_tell": 13}}, "PBEsol against r²SCAN": {"on_each_member's_sign": {"agree": 9, "disagree": 0}, "on_each_pair's_order": {"agree": 29, "disagree": 0, "too_close_to_tell": 7}, "mean_difference": -0.194, "mean_absolute_difference_as_percent_of_the_mean_size": 29.5, "mean_absolute_difference_in_changes_between_members_as_percent_of_their_mean_size": 27.1}, "RPBE against r²SCAN": {"on_each_member's_sign": {"agree": 9, "disagree": 0}, "on_each_pair's_order": {"agree": 23, "disagree": 0, "too_close_to_tell": 13}, "mean_difference": 0.184, "mean_absolute_difference_as_percent_of_the_mean_size": 28.0, "mean_absolute_difference_in_changes_between_members_as_percent_of_their_mean_size": 27.5}}}]}